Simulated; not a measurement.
{"material": "amorphous Si₈₀Al₂₀ oxynitride with 10% N", "family": "silicate, aluminate and oxynitride glasses", "design": {"Al": 20, "Mg": 0, "Sr": 0, "La": 0, "Y": 0, "Sc": 0, "Ta": 0, "Ti": 0, "nitrogen": 10}, "nominal_atomic_percent": {"Si": 28.48, "Al": 7.12, "O": 57.97, "N": 6.44}, "method": "One small cell of this glass, which a learned potential quenched from the melt. r²SCAN in the DFT code relaxed the atoms without spin, in a cell whose volume the potential had set, and HSE06 was run on the result. A gap lies between a cell's highest filled and lowest empty levels at Γ, so tail and defect states count. The formation energy is from the elements' crystals and O₂ and N₂ molecules, with no correction. The quench is many orders of magnitude faster than any real melt's, and the glass has no hydrogen or pores, so a deposited film may be denser or lighter. This composition may crystallise, unmix or lose nitrogen when it is really melted.", "check_against_measurements": "None of these values has been checked against measurements.", "atoms_in_the_cell": {"Al": 5, "N": 5, "O": 46, "Si": 23}, "shows_crystalline_order": false, "formation_energy_ev_per_atom": -2.704, "r2scan_gap_ev": 4.035, "hse06_gap_ev": 5.061, "relaxation": {"converged": true, "steps": 5, "energy_change_ev": -0.087, "largest_force_left_ev_per_angstrom": 0.044}, "structure_from_the_learned_potential": {"cubic_cell_side_angstrom": 10.373, "positions_angstrom": {"Al": [[4.752, 8.13, 8.428], [3.302, 5.972, 7.634], [2.087, 2.486, 5.006], [8.891, 6.285, 6.871], [9.535, 2.116, 10.013]], "N": [[9.091, 6.283, 8.718], [0.9, 1.711, 3.719], [9.622, 0.359, 5.757], [3.234, 7.493, 3.562], [9.217, 4.189, 3.448]], "O": [[7.327, 5.945, 6.404], [9.906, 1.79, 8.347], [9.986, 10.098, 3.053], [2.676, 9.663, 2.841], [2.558, 9.927, 9.37], [3.351, 4.563, 8.581], [4.713, 9.689, 4.803], [8.438, 1.646, 3.57], [8.637, 8.541, 1.648], [0.097, 2.91, 1.253], [8.324, 3.551, 9.865], [9.571, 5.395, 0.899], [3.637, 4.921, 3.46], [0.534, 7.721, 2.837], [5.401, 4.103, 6.456], [9.547, 3.016, 5.97], [7.032, 5.44, 0.15], [8.378, 8.904, 9.47], [5.057, 6.528, 7.586], [1.347, 4.059, 4.813], [1.586, 0.845, 0.953], [2.88, 6.05, 5.959], [3.001, 7.489, 8.633], [6.495, 3.21, 4.321], [3.532, 4.634, 0.774], [8.86, 8.345, 4.473], [9.167, 0.663, 0.447], [3.099, 2.268, 9.736], [5.471, 3.354, 9.994], [4.972, 9.464, 7.391], [9.185, 8.187, 7.043], [2.672, 2.787, 2.245], [7.131, 9.534, 5.992], [7.143, 3.286, 1.831], [2.211, 7.958, 0.841], [5.212, 6.307, 4.949], [3.829, 2.561, 4.933], [9.96, 5.641, 5.755], [5.219, 8.958, 2.346], [6.79, 10.211, 0.727], [5.77, 1.389, 6.152], [1.452, 1.775, 6.48], [1.309, 5.03, 2.236], [0.547, 8.289, 9.149], [4.298, 0.41, 0.714], [5.153, 8.436, 10.064]], "Si": [[9.418, 7.96, 8.726], [3.634, 6.157, 4.523], [8.587, 5.346, 9.999], [2.815, 4.396, 2.202], [8.701, 9.279, 5.821], [6.811, 3.819, 0.354], [2.064, 8.405, 9.659], [2.915, 0.795, 10.372], [3.852, 3.711, 9.827], [10.152, 4.244, 5.017], [10.195, 4.436, 2.042], [1.297, 1.929, 2.116], [5.329, 2.8, 5.43], [5.62, 10.139, 6.097], [10.251, 1.723, 6.765], [9.538, 8.578, 3.003], [8.292, 9.707, 0.523], [4.075, 9.014, 3.495], [2.054, 8.149, 2.48], [5.343, 9.54, 0.831], [7.797, 3.114, 3.35], [9.824, 0.935, 4.095], [5.794, 5.686, 6.322]]}}, "structure_relaxed_by_dft": {"cubic_cell_side_angstrom": 10.373, "positions_angstrom": {"Al": [[4.743, 8.14, 8.425], [3.308, 5.959, 7.632], [2.113, 2.485, 5.009], [8.89, 6.293, 6.828], [9.548, 2.089, 10.013]], "N": [[9.09, 6.25, 8.692], [0.895, 1.726, 3.725], [9.626, 0.376, 5.756], [3.214, 7.524, 3.592], [9.242, 4.181, 3.459]], "O": [[7.322, 5.963, 6.388], [9.939, 1.793, 8.354], [9.952, 10.13, 3.036], [2.681, 9.696, 2.86], [2.547, 9.923, 9.357], [3.366, 4.546, 8.58], [4.712, 9.722, 4.817], [8.419, 1.655, 3.587], [8.631, 8.525, 1.664], [0.091, 2.885, 1.229], [8.325, 3.53, 9.858], [9.561, 5.356, 0.878], [3.628, 4.937, 3.448], [0.531, 7.766, 2.849], [5.386, 4.125, 6.444], [9.576, 3.03, 5.969], [7.042, 5.422, 0.116], [8.358, 8.856, 9.487], [5.049, 6.538, 7.574], [1.381, 4.062, 4.819], [1.574, 0.839, 0.94], [2.894, 6.032, 5.962], [2.986, 7.482, 8.631], [6.509, 3.249, 4.331], [3.537, 4.627, 0.775], [8.864, 8.353, 4.486], [9.133, 0.637, 0.425], [3.095, 2.262, 9.734], [5.477, 3.337, 10.007], [4.981, 9.488, 7.408], [9.182, 8.179, 7.054], [2.671, 2.771, 2.221], [7.134, 9.534, 6.008], [7.164, 3.291, 1.832], [2.203, 7.993, 0.855], [5.213, 6.332, 4.926], [3.855, 2.551, 4.914], [9.991, 5.661, 5.742], [5.196, 8.953, 2.359], [6.768, 10.186, 0.726], [5.799, 1.408, 6.156], [1.48, 1.786, 6.491], [1.301, 4.998, 2.21], [0.536, 8.263, 9.169], [4.276, 0.387, 0.715], [5.121, 8.41, 10.075]], "Si": [[9.41, 7.93, 8.732], [3.631, 6.169, 4.52], [8.591, 5.303, 9.97], [2.812, 4.38, 2.202], [8.707, 9.303, 5.824], [6.816, 3.815, 0.358], [2.064, 8.404, 9.662], [2.905, 0.785, 10.363], [3.856, 3.699, 9.835], [10.187, 4.25, 5.018], [10.184, 4.405, 2.031], [1.301, 1.909, 2.124], [5.342, 2.813, 5.431], [5.628, 10.16, 6.108], [10.277, 1.738, 6.768], [9.531, 8.609, 3.017], [8.267, 9.676, 0.534], [4.068, 9.035, 3.519], [2.054, 8.19, 2.497], [5.312, 9.517, 0.846], [7.802, 3.13, 3.363], [9.814, 0.957, 4.097], [5.788, 5.705, 6.302]]}}, "run_times": ["a learned potential's quench at 7 K/ps in LAMMPS, 4 melts to a run, 4 runs (399 atoms): 3,912 to 4,726 s each on 4 vCPUs (AMD EPYC).", "a learned potential's quench of 6 small cells in LAMMPS (79 atoms): 247 s on 4 vCPUs (AMD EPYC).", "r²SCAN relaxation, 6 runs (79 to 81 atoms): 22 to 45 s each on 16 vCPUs (AMD EPYC, Intel Xeon).", "r²SCAN single point, 6 runs (79 to 81 atoms): 5 to 18 s each on 16 vCPUs (AMD EPYC, Intel Xeon).", "HSE06 single point, 6 runs (79 to 81 atoms): 12 to 35 s each on 16 vCPUs (AMD EPYC, Intel Xeon)."]}